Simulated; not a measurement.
{"formula": "Sc2Ni17C3", "space_group": "R-3m", "property": "magnetic ground state among collinear orders", "method": {"name": "r²SCAN", "program": "dft", "known_error": "On metals of V to Ni other than oxides and halides in our tests, it told rightly whether a magnet has a net moment or is an antiferromagnet in 82 of 96, made strong magnets' net moments 14% too large on average, and gave moments to 13 of 22 that have no magnetic order. Its competing phases and elements may have used any of our builds. Put on one zero, their energies agreed within 0.13 meV per atom in nine of ten, but about one magnetic run in fifty ended in another state."}, "notes": ["The moments are spins alone, and a site's is that within a sphere whose radius is about 0.4 of its atom's shortest bond.", "A label such as Ni1 counts that element's sites, in the structure's order.", "Plain r²SCAN's moments in the antiferromagnetic metals that we tested were about right where the measured ones are large, but 1 to 2 μB too high where those are about 2 μB or less. Plain r²SCAN also gives moments, small or large, to many metals that have no magnetic order."], "caution": "Some of these results are doubtful; see the notes after them.", "values": {"magnetic_order": "antiferromagnetic", "kind_of_order_is_decided_in_this_method": true, "net_moment_μB_per_formula_unit": 0.0, "site_moments_μB": {"Ni1": [0.41, -0.41], "Ni2": [0.45, -0.45], "Ni4": [0.17, -0.17]}, "list_of_orders": [{"order": "the ground state's order (spins opposed in all of the Ni1–Ni1 pairs at 2.40 Å and none of the Ni2–Ni2 pairs at 4.16 Å)", "energy_meV_per_magnetic_atom": -4.7}, {"order": "parallel spins (0.4 μB on only 5/11 of the Ni)", "energy_meV_per_magnetic_atom": 0}, {"order": "spins opposed in 2/3 of the Ni2–Ni2 pairs at 4.16 Å (0.2 μB on only 3/11 of the Ni)", "energy_meV_per_magnetic_atom": 3.5}]}, "structure": {"cell": {"a": 8.32, "c": 12.209}, "sites": [["Sc", "6c", 0, 0, 0.3239], ["Ni", "6c", 0, 0, 0.0984], ["Ni", "9d", 0.5, 0, 0.5], ["Ni", "18f", 0.2844, 0, 0], ["Ni", "18h", 0.1645, 0.8355, 0.1847], ["C", "9e", 0.5, 0, 0]], "relaxed_in": "r²SCAN", "starting_structure": "a guess, made by putting other elements into a known structure and scaling its cell"}, "ground_state": {"method": "r²SCAN", "program": "dft", "energy_above_hull_meV_per_atom": 82}, "notes_on_the_results": {"notes": ["By their coarse meshes of k-points, the list's energies can be several meV off.", "Spins are opposed in all of the Ni1–Ni1 pairs at 2.40 Å and in none of the Ni1–Ni2 pairs at 2.54 Å. DFT often gives a metal weak moments that the real one lacks, so this one's may not be real.", "This is the lowest state found from 11 collinear starts. The list's distances and energies, per magnetic atom, are from rougher runs with fewer k-points, on the structure relaxed from parallel spins. With the full k-points, and relaxed only where that promised a gain, this state lies 5.6 meV per magnetic atom below parallel spins. Relaxing this order promised next to no gain, so its structure is the one to which the parallel start relaxed. The list leaves out the state without moments, which lies at +4.1. The atoms that count as magnetic here are 29% of the Ni."]}}